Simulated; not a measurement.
{"series": "Single impacts of Xe at 6.8 eV on bare Pt(111), at 45° from the normal", "what_changes": "the aim, and with it the azimuth", "about": "These values are gathered from the members' own records, and the series may have further members that aren't given here. A pair of members is compared in the methods that have both. The methods disagree on it if two put it in opposite orders, each by more than any stated margin, and it's otherwise too close to tell if one is within that margin. Signs are counted likewise. A percentage is null where the mean size is within the margin. Agreement between methods doesn't show that they're right.", "quantities": [{"quantity": "the share of its energy that the projectile takes away, in %", "methods_and_checks": ["Each value is from one trajectory of a neutral atom into a slab at rest, by Born–Oppenheimer dynamics in VASP in the functional that is named. In r²SCAN this method passed our check against measured scattering and trapping of noble gases on Pt and W, which doesn't test damage or sputtering. The periodic cells are small, which can change what leaves and the damage. Such cells were tested against much larger ones with Ar, on a learned potential. Where either cell lost an atom off its top, both lost as many in about 70%. The counts of broken bonds differed by 28% of their mean. Bonds are judged by distance."], "members": [{"member": "point 1 of an evenly scattered sequence", "note": "In r²SCAN: The Xe is reflected, and keeps 3.38 eV (49.7% of its energy). Nothing else leaves within 376 fs. No bond is left broken or new.", "r²SCAN": 49.7}, {"member": "point 2 of an evenly scattered sequence", "note": "In r²SCAN: The Xe is reflected, and keeps 3.28 eV (48.3% of its energy). Nothing else leaves within 378 fs. No bond is left broken or new.", "r²SCAN": 48.3}, {"member": "point 3 of an evenly scattered sequence", "note": "In r²SCAN: The Xe is reflected, and keeps 3.87 eV (56.9% of its energy). Nothing else leaves within 393 fs. No bond is left broken or new.", "r²SCAN": 56.9}, {"member": "point 4 of an evenly scattered sequence", "note": "In r²SCAN: The Xe is reflected, and keeps 3.48 eV (51.1% of its energy). Nothing else leaves within 412 fs. No bond is left broken or new.", "r²SCAN": 51.1}, {"member": "point 5 of an evenly scattered sequence", "note": "In r²SCAN: The Xe is reflected, and keeps 4.09 eV (60.1% of its energy). Nothing else leaves within 424 fs. No bond is left broken or new.", "r²SCAN": 60.1}, {"member": "point 6 of an evenly scattered sequence", "note": "In r²SCAN: The Xe is reflected, and keeps 4.62 eV (67.9% of its energy). Nothing else leaves within 440 fs. No bond is left broken or new.", "r²SCAN": 67.9}, {"member": "point 7 of an evenly scattered sequence", "note": "In r²SCAN: The Xe is reflected, and keeps 4.43 eV (65.2% of its energy). Nothing else leaves within 410 fs. No bond is left broken or new.", "r²SCAN": 65.2}, {"member": "point 8 of an evenly scattered sequence", "note": "In r²SCAN: The Xe is reflected, and keeps 3.80 eV (55.9% of its energy). Nothing else leaves within 437 fs. No bond is left broken or new.", "r²SCAN": 55.9}, {"member": "point 9 of an evenly scattered sequence", "note": "In r²SCAN: The Xe is reflected, and keeps 4.01 eV (58.9% of its energy). Nothing else leaves within 430 fs. No bond is left broken or new.", "r²SCAN": 58.9}, {"member": "point 10 of an evenly scattered sequence", "note": "In r²SCAN: The Xe is reflected, and keeps 3.58 eV (52.6% of its energy). Nothing else leaves within 428 fs. No bond is left broken or new.", "r²SCAN": 52.6}, {"member": "point 11 of an evenly scattered sequence", "note": "In r²SCAN: The Xe is reflected, and keeps 3.65 eV (53.6% of its energy). Nothing else leaves within 400 fs. No bond is left broken or new.", "r²SCAN": 53.6}, {"member": "point 12 of an evenly scattered sequence", "note": "In r²SCAN: The Xe is reflected, and keeps 4.11 eV (60.5% of its energy). Nothing else leaves within 429 fs. No bond is left broken or new.", "r²SCAN": 60.5}, {"member": "point 13 of an evenly scattered sequence", "note": "In r²SCAN: The Xe is reflected, and keeps 4.12 eV (60.6% of its energy). Nothing else leaves within 411 fs. No bond is left broken or new.", "r²SCAN": 60.6}, {"member": "point 14 of an evenly scattered sequence", "note": "In r²SCAN: The Xe is reflected, and keeps 4.15 eV (61.0% of its energy). Nothing else leaves within 422 fs. No bond is left broken or new.", "r²SCAN": 61.0}, {"member": "point 15 of an evenly scattered sequence", "note": "In r²SCAN: The Xe is reflected, and keeps 3.37 eV (49.5% of its energy). Nothing else leaves within 375 fs. No bond is left broken or new.", "r²SCAN": 49.5}, {"member": "point 16 of an evenly scattered sequence", "note": "In r²SCAN: The Xe is reflected, and keeps 4.25 eV (62.6% of its energy). Nothing else leaves within 439 fs. No bond is left broken or new.", "r²SCAN": 62.6}, {"member": "point 17 of an evenly scattered sequence", "note": "In r²SCAN: The Xe is reflected, and keeps 3.85 eV (56.6% of its energy). Nothing else leaves within 393 fs. No bond is left broken or new.", "r²SCAN": 56.6}, {"member": "point 18 of an evenly scattered sequence", "note": "In r²SCAN: The Xe is reflected, and keeps 3.59 eV (52.8% of its energy). Nothing else leaves within 394 fs. No bond is left broken or new.", "r²SCAN": 52.8}, {"member": "point 19 of an evenly scattered sequence", "note": "In r²SCAN: The Xe is reflected, and keeps 3.93 eV (57.7% of its energy). Nothing else leaves within 413 fs. No bond is left broken or new.", "r²SCAN": 57.7}, {"member": "point 20 of an evenly scattered sequence", "note": "In r²SCAN: The Xe is reflected, and keeps 3.23 eV (47.5% of its energy). Nothing else leaves within 380 fs. No bond is left broken or new.", "r²SCAN": 47.5, "PBEsol": 42.3, "RPBE": 56.8}, {"member": "point 21 of an evenly scattered sequence", "note": "In r²SCAN: The Xe is reflected, and keeps 4.62 eV (68.0% of its energy). Nothing else leaves within 415 fs. No bond is left broken or new.", "r²SCAN": 68.0}, {"member": "point 22 of an evenly scattered sequence", "note": "In r²SCAN: The Xe is reflected, and keeps 4.58 eV (67.4% of its energy). Nothing else leaves within 417 fs. No bond is left broken or new.", "r²SCAN": 67.4}, {"member": "point 23 of an evenly scattered sequence", "note": "In r²SCAN: The Xe is reflected, and keeps 3.76 eV (55.3% of its energy). Nothing else leaves within 424 fs. No bond is left broken or new.", "r²SCAN": 55.3}, {"member": "point 24 of an evenly scattered sequence", "note": "In r²SCAN: The Xe is reflected, and keeps 3.54 eV (52.1% of its energy). Nothing else leaves within 379 fs. No bond is left broken or new.", "r²SCAN": 52.1}]}, {"quantity": "the projectile's greatest depth beneath the host's highest atom, in Å", "methods_and_checks": ["Each value is from one trajectory of a neutral atom into a slab at rest, by Born–Oppenheimer dynamics in VASP in the functional that is named. In r²SCAN this method passed our check against measured scattering and trapping of noble gases on Pt and W, which doesn't test damage or sputtering."], "members": [{"member": "point 1 of an evenly scattered sequence", "r²SCAN": -1.93}, {"member": "point 2 of an evenly scattered sequence", "r²SCAN": -1.77}, {"member": "point 3 of an evenly scattered sequence", "r²SCAN": -1.79}, {"member": "point 4 of an evenly scattered sequence", "r²SCAN": -1.74}, {"member": "point 5 of an evenly scattered sequence", "r²SCAN": -1.89}, {"member": "point 6 of an evenly scattered sequence", "r²SCAN": -2.05}, {"member": "point 7 of an evenly scattered sequence", "r²SCAN": -1.91}, {"member": "point 8 of an evenly scattered sequence", "r²SCAN": -1.76}, {"member": "point 9 of an evenly scattered sequence", "r²SCAN": -1.83}, {"member": "point 10 of an evenly scattered sequence", "r²SCAN": -1.81}, {"member": "point 11 of an evenly scattered sequence", "r²SCAN": -1.86}, {"member": "point 12 of an evenly scattered sequence", "r²SCAN": -1.99}, {"member": "point 13 of an evenly scattered sequence", "r²SCAN": -1.87}, {"member": "point 14 of an evenly scattered sequence", "r²SCAN": -1.78}, {"member": "point 15 of an evenly scattered sequence", "r²SCAN": -1.95}, {"member": "point 16 of an evenly scattered sequence", "r²SCAN": -1.85}, {"member": "point 17 of an evenly scattered sequence", "r²SCAN": -1.8}, {"member": "point 18 of an evenly scattered sequence", "r²SCAN": -1.92}, {"member": "point 19 of an evenly scattered sequence", "r²SCAN": -1.82}, {"member": "point 20 of an evenly scattered sequence", "r²SCAN": -1.84, "PBEsol": -1.81, "RPBE": -1.92}, {"member": "point 21 of an evenly scattered sequence", "r²SCAN": -2.01}, {"member": "point 22 of an evenly scattered sequence", "r²SCAN": -1.95}, {"member": "point 23 of an evenly scattered sequence", "r²SCAN": -1.75}, {"member": "point 24 of an evenly scattered sequence", "r²SCAN": -1.82}]}, {"quantity": "the greatest kinetic energy of any of the slab's atoms, in eV", "methods_and_checks": ["Each value is from one trajectory of a neutral atom into a slab at rest, by Born–Oppenheimer dynamics in VASP in the functional that is named. In r²SCAN this method passed our check against measured scattering and trapping of noble gases on Pt and W, which doesn't test damage or sputtering."], "members": [{"member": "point 1 of an evenly scattered sequence", "r²SCAN": 2.22}, {"member": "point 2 of an evenly scattered sequence", "r²SCAN": 1.78}, {"member": "point 3 of an evenly scattered sequence", "r²SCAN": 1.18}, {"member": "point 4 of an evenly scattered sequence", "r²SCAN": 1.23}, {"member": "point 5 of an evenly scattered sequence", "r²SCAN": 1.22}, {"member": "point 6 of an evenly scattered sequence", "r²SCAN": 1.21}, {"member": "point 7 of an evenly scattered sequence", "r²SCAN": 0.92}, {"member": "point 8 of an evenly scattered sequence", "r²SCAN": 0.9}, {"member": "point 9 of an evenly scattered sequence", "r²SCAN": 0.72}, {"member": "point 10 of an evenly scattered sequence", "r²SCAN": 1.48}, {"member": "point 11 of an evenly scattered sequence", "r²SCAN": 1.66}, {"member": "point 12 of an evenly scattered sequence", "r²SCAN": 1.55}, {"member": "point 13 of an evenly scattered sequence", "r²SCAN": 0.67}, {"member": "point 14 of an evenly scattered sequence", "r²SCAN": 0.78}, {"member": "point 15 of an evenly scattered sequence", "r²SCAN": 2.25}, {"member": "point 16 of an evenly scattered sequence", "r²SCAN": 0.56}, {"member": "point 17 of an evenly scattered sequence", "r²SCAN": 1.23}, {"member": "point 18 of an evenly scattered sequence", "r²SCAN": 1.89}, {"member": "point 19 of an evenly scattered sequence", "r²SCAN": 1.06}, {"member": "point 20 of an evenly scattered sequence", "r²SCAN": 2.04, "PBEsol": 2.35, "RPBE": 1.64}, {"member": "point 21 of an evenly scattered sequence", "r²SCAN": 1.05}, {"member": "point 22 of an evenly scattered sequence", "r²SCAN": 0.96}, {"member": "point 23 of an evenly scattered sequence", "r²SCAN": 0.77}, {"member": "point 24 of an evenly scattered sequence", "r²SCAN": 1.46}]}, {"quantity": "the potential energy at the step with the greatest force on the projectile, in eV", "methods_and_checks": ["Single points in VASP on structures from one r²SCAN trajectory for each member, counted from the slab at rest and the projectile far away. All the methods share those structures, and what an impact leaves is partly chance, so their agreement doesn't make a jump between members a trend. No such energy has been checked against a measurement."], "members": [{"member": "point 1 of an evenly scattered sequence", "r²SCAN": 3.35, "r²SCAN+rVV10": 3.03, "PBEsol": 2.83, "RPBE": 4.17}, {"member": "point 2 of an evenly scattered sequence", "r²SCAN": 3.39, "r²SCAN+rVV10": 3.05, "PBEsol": 2.75, "RPBE": 4.27}, {"member": "point 3 of an evenly scattered sequence", "r²SCAN": 2.86, "r²SCAN+rVV10": 2.52, "PBEsol": 2.23, "RPBE": 3.74}, {"member": "point 4 of an evenly scattered sequence", "r²SCAN": 2.97, "r²SCAN+rVV10": 2.58, "PBEsol": 2.28, "RPBE": 3.81}, {"member": "point 5 of an evenly scattered sequence", "r²SCAN": 2.47, "r²SCAN+rVV10": 2.15, "PBEsol": 1.95, "RPBE": 3.25}, {"member": "point 6 of an evenly scattered sequence", "r²SCAN": 2.27, "r²SCAN+rVV10": 1.92, "PBEsol": 1.81, "RPBE": 2.98}, {"member": "point 7 of an evenly scattered sequence", "r²SCAN": 2.17, "r²SCAN+rVV10": 1.85, "PBEsol": 1.68, "RPBE": 2.91}, {"member": "point 8 of an evenly scattered sequence", "r²SCAN": 2.73, "r²SCAN+rVV10": 2.39, "PBEsol": 2.1, "RPBE": 3.59}, {"member": "point 9 of an evenly scattered sequence", "r²SCAN": 2.1, "r²SCAN+rVV10": 1.78, "PBEsol": 1.57, "RPBE": 2.86}, {"member": "point 10 of an evenly scattered sequence", "r²SCAN": 2.87, "r²SCAN+rVV10": 2.54, "PBEsol": 2.27, "RPBE": 3.72}, {"member": "point 11 of an evenly scattered sequence", "r²SCAN": 3.05, "r²SCAN+rVV10": 2.72, "PBEsol": 2.48, "RPBE": 3.89}, {"member": "point 12 of an evenly scattered sequence", "r²SCAN": 2.63, "r²SCAN+rVV10": 2.32, "PBEsol": 2.17, "RPBE": 3.4}, {"member": "point 13 of an evenly scattered sequence", "r²SCAN": 1.71, "r²SCAN+rVV10": 1.39, "PBEsol": 1.24, "RPBE": 2.42}, {"member": "point 14 of an evenly scattered sequence", "r²SCAN": 2.62, "r²SCAN+rVV10": 2.28, "PBEsol": 1.99, "RPBE": 3.49}, {"member": "point 15 of an evenly scattered sequence", "r²SCAN": 3.32, "r²SCAN+rVV10": 2.98, "PBEsol": 2.8, "RPBE": 4.12}, {"member": "point 16 of an evenly scattered sequence", "r²SCAN": 1.67, "r²SCAN+rVV10": 1.36, "PBEsol": 1.22, "RPBE": 2.38}, {"member": "point 17 of an evenly scattered sequence", "r²SCAN": 2.86, "r²SCAN+rVV10": 2.52, "PBEsol": 2.23, "RPBE": 3.73}, {"member": "point 18 of an evenly scattered sequence", "r²SCAN": 3.09, "r²SCAN+rVV10": 2.76, "PBEsol": 2.56, "RPBE": 3.89}, {"member": "point 19 of an evenly scattered sequence", "r²SCAN": 2.43, "r²SCAN+rVV10": 2.1, "PBEsol": 1.87, "RPBE": 3.22}, {"member": "point 20 of an evenly scattered sequence", "r²SCAN": 3.36, "r²SCAN+rVV10": 3.01, "PBEsol": 2.76, "RPBE": 4.18}, {"member": "point 21 of an evenly scattered sequence", "r²SCAN": 2.12, "r²SCAN+rVV10": 1.81, "PBEsol": 1.69, "RPBE": 2.85}, {"member": "point 22 of an evenly scattered sequence", "r²SCAN": 2.13, "r²SCAN+rVV10": 1.82, "PBEsol": 1.66, "RPBE": 2.87}, {"member": "point 23 of an evenly scattered sequence", "r²SCAN": 2.69, "r²SCAN+rVV10": 2.35, "PBEsol": 2.06, "RPBE": 3.55}, {"member": "point 24 of an evenly scattered sequence", "r²SCAN": 2.86, "r²SCAN+rVV10": 2.48, "PBEsol": 2.21, "RPBE": 3.71}], "agreement": {"margin": 0.2, "all methods": {"on_each_member's_sign": {"agree": 24, "disagree": 0}, "on_each_pair's_order": {"agree": 202, "disagree": 0, "too_close_to_tell": 74}}, "r²SCAN+rVV10 against r²SCAN": {"on_each_member's_sign": {"agree": 24, "disagree": 0}, "on_each_pair's_order": {"agree": 215, "disagree": 0, "too_close_to_tell": 61}, "mean_difference": -0.334, "mean_absolute_difference_as_percent_of_the_mean_size": 12.6, "mean_absolute_difference_in_changes_between_members_as_percent_of_their_mean_size": 3.7}, "PBEsol against r²SCAN": {"on_each_member's_sign": {"agree": 24, "disagree": 0}, "on_each_pair's_order": {"agree": 207, "disagree": 0, "too_close_to_tell": 69}, "mean_difference": -0.555, "mean_absolute_difference_as_percent_of_the_mean_size": 20.9, "mean_absolute_difference_in_changes_between_members_as_percent_of_their_mean_size": 15.3}, "RPBE against r²SCAN": {"on_each_member's_sign": {"agree": 24, "disagree": 0}, "on_each_pair's_order": {"agree": 217, "disagree": 0, "too_close_to_tell": 59}, "mean_difference": 0.803, "mean_absolute_difference_as_percent_of_the_mean_size": 30.3, "mean_absolute_difference_in_changes_between_members_as_percent_of_their_mean_size": 11.7}}}]}